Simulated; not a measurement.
{"formula": "La4Ni2In3", "space_group": "P2/m", "property": "orbital make-up of the electronic states", "method": {"name": "r²SCAN, with Löwdin's projections of the states", "program": "our DFT code", "known_error": "In our tests on 61 crystals, our DFT code and VASP agreed within 0.05 eV on a centre and 1 point on a share nine times in ten, but another choice of orbitals often changes a share by 10 to 60% of itself, and typically moves a centre by 0.1 eV, or by 0.3 for an early metal's d and 0.7 for a metal's p."}, "notes": ["Our DFT code projects the states on free atoms' orbitals, made orthogonal by Löwdin's method, and our own script averages over energy, so counts and shares are approximate.", "A shell's centre is the mean energy of the middle 80% of its filled states, over all its element's atoms, and its marks are the means around their 10% and 90% points. Its count includes its share of the bonds, so a formally empty shell has one too.", "Energies are from the Fermi level, and states are counted down to −12 eV, or −17 for La 5d, In 5s and In 5p. A shell may have gaps between its marks, so its centre is a mean and needn't be a level. Weight in a distant band can pull a mark far out, and the centre too.", "Densities of states are of both spins, and are converged to about 5%, except beside narrow peaks and in dips. Those at the Fermi level are averaged over about 0.1 eV, so beside a steep edge they take in its tail.", "The rest of the states lies in shells that aren't named, such as most elements' outer s, or in no orbital, as between the atoms. Most metals' empty p shells aren't projected on, so their neighbours' counts and shares take in part of that weight.", "The d shell of La is wide enough to take in part of the neighbours' states, so its weight in the filled states and at the Fermi level can be too high.", "The f shell of La is empty in the free atom, so its count is mixed in from other states, and its weight in the filled states and at the Fermi level depends much on the projection.", "These states are calculated without spin–orbit coupling, which would split In 5p."], "values": {"filled_shells": {"La 5d": {"electrons_per_atom": 2.2, "centre_eV": -1.96, "lower_mark_eV": -4.9, "upper_mark_eV": -0.3}, "La 4f": {"electrons_per_atom": 0.2, "centre_eV": -1.37, "lower_mark_eV": -3.0, "upper_mark_eV": -0.2}, "Ni 3d": {"electrons_per_atom": 8.8, "centre_eV": -2.01, "lower_mark_eV": -2.6, "upper_mark_eV": -1.1}, "In 5s": {"electrons_per_atom": 1.2, "centre_eV": -5.43, "lower_mark_eV": -6.6, "upper_mark_eV": -3.0}, "In 5p": {"electrons_per_atom": 2.0, "centre_eV": -1.63, "lower_mark_eV": -4.2, "upper_mark_eV": -0.4}}, "states_at_the_fermi_level_per_eV_per_atom": 0.75, "mean_states_per_eV_per_atom_in_ranges_from_the_fermi_level": {"−1.5 to 0 eV": 0.82, "−0.3 to 0 eV": 0.65, "0 to 0.3 eV": 0.8, "0 to 1.5 eV": 0.88}, "shares_at_the_fermi_level_percent": {"La 5d": 54, "In 5p": 22, "Ni 3d": 7, "La 4f": 6, "In 5s": 2, "the rest": 9}, "states_at_the_fermi_level_per_eV_per_atom_of_its_element": {"La 5d": 0.91, "La 4f": 0.11, "Ni 3d": 0.23, "In 5s": 0.035, "In 5p": 0.51}}, "structure": {"cell": {"a": 7.681, "b": 3.833, "c": 8.67, "beta": 110.71}, "sites": [["La", "2m", 0.0915, 0, 0.7197], ["La", "2m", 0.395, 0, 0.1895], ["Ni", "2n", 0.3335, 0.5, 0.9285], ["In", "1b", 0, 0.5, 0], ["In", "2n", 0.2963, 0.5, 0.4919]], "relaxed_in": "r²SCAN", "starting_structure": "a guess, made by putting other elements into another crystal's structure, and relaxing or resizing it with learned potentials"}, "ground_state": {"method": "r²SCAN", "program": "our DFT code", "energy_above_hull_meV_per_atom": 16, "magnetic_order": "none"}, "notes_on_the_results": {"notes": ["Within 1.5 eV of the Fermi level the density of states, per eV and atom and averaged over about 0.1 eV, is highest (1.35) at +1.40 eV. Within 1.5 eV of the Fermi level it is lowest (0.59) at −0.30 eV."]}, "run_times": {"this_property": ["Our DFT code, r²SCAN single point with density of states (9 atoms, 225 k-points, 1,224-point k-mesh for the density of states): 45 s on 16 vCPUs (AMD EPYC)."]}}